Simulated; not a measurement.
{"material": "Ni3Si", "structure_type": "L12", "space_group": "Pm-3m (221)", "method": "Plane-wave PAW DFT, on a perfect, fully ordered crystal. r²SCAN, PBEsol and RPBE each relaxed it at 0 K within its space group, and searched its primitive cell for a lower electronic or magnetic state. Each keeps its own lattice. The main method is r²SCAN, whose lattice and moments any further method takes, with no such search. Spin–orbit coupling is left out unless it's named. The values are thermal means at 295 K over the interpolated bands' Fermi surface, of both spins. ρλ is the resistivity times the mean free path if every state has the same path, and at equal specularity and reflection a lower one usually means that walls and grain boundaries cost less. Its mean is that of the mean conductivity. The ballistic conductance is per area of the named plane. Sheets are counted in the double-zone scheme where the space group sticks bands together. A separate HSE06 run did search for a lower state, and the doubts give its result. These values have no lab check of their own.", "conventional_cell_by_method": {"r²SCAN": {"a_A": 3.4641}, "PBEsol": {"a_A": 3.4611}, "RPBE": {"a_A": 3.5339}}, "primitive_cell_in_r²SCAN": {"vectors_A": [[3.4641, 0.0, 0.0], [0.0, 3.4641, 0.0], [0.0, 0.0, 3.4641]], "fractional_sites": [["Si", 0.0, 0.0, 0.0], ["Ni", 0.0, 0.5, 0.5], ["Ni", 0.5, 0.5, 0.0], ["Ni", 0.5, 0.0, 0.5]]}, "doubts": ["Some of these results are doubtful; see the notes after them."], "by_method": {"r²SCAN": {"rho_lambda_1e-16_ohm_m2": 24.1, "ballistic_conductance_1e15_S_m2": {"(001)": 0.283, "(110)": 0.317, "(111)": 0.32, "mean over all planes": 0.311}, "area_of_both_spins_per_A2": 12.7, "mean_speed_1e5_m_s": 1.89, "states_per_eV_and_atom": 0.555}, "PBEsol": {"rho_lambda_1e-16_ohm_m2": 26.3, "ballistic_conductance_1e15_S_m2": {"(001)": 0.258, "(110)": 0.29, "(111)": 0.294, "mean over all planes": 0.285}, "area_of_both_spins_per_A2": 11.6, "mean_speed_1e5_m_s": 1.79, "states_per_eV_and_atom": 0.539}, "RPBE": {"rho_lambda_1e-16_ohm_m2": 27.4, "ballistic_conductance_1e15_S_m2": {"(001)": 0.249, "(110)": 0.278, "(111)": 0.281, "mean over all planes": 0.273}, "area_of_both_spins_per_A2": 11.1, "mean_speed_1e5_m_s": 1.7, "states_per_eV_and_atom": 0.585}, "r²SCAN with spin–orbit coupling": {"rho_lambda_1e-16_ohm_m2": 24.5, "ballistic_conductance_1e15_S_m2": {"(001)": 0.278, "(110)": 0.312, "(111)": 0.315, "mean over all planes": 0.306}, "area_of_both_spins_per_A2": 12.5, "mean_speed_1e5_m_s": 1.84, "states_per_eV_and_atom": 0.567}, "LAK": {"rho_lambda_1e-16_ohm_m2": 21.9, "ballistic_conductance_1e15_S_m2": {"(001)": 0.313, "(110)": 0.348, "(111)": 0.351, "mean over all planes": 0.342}, "area_of_both_spins_per_A2": 14.0, "mean_speed_1e5_m_s": 1.93, "states_per_eV_and_atom": 0.588}, "TASK": {"rho_lambda_1e-16_ohm_m2": 25.6, "ballistic_conductance_1e15_S_m2": {"(001)": 0.267, "(110)": 0.299, "(111)": 0.302, "mean over all planes": 0.293}, "area_of_both_spins_per_A2": 12.0, "mean_speed_1e5_m_s": 1.92, "states_per_eV_and_atom": 0.525}, "HSE06": {"rho_lambda_1e-16_ohm_m2": 32.6, "ballistic_conductance_1e15_S_m2": {"(001)": 0.221, "(110)": 0.233, "(111)": 0.233, "mean over all planes": 0.23}, "area_of_both_spins_per_A2": 9.37, "mean_speed_1e5_m_s": 2.34, "states_per_eV_and_atom": 0.348}}, "mean_rho_lambda": {"range_across_methods_as_percent_of_their_mean": 41.0, "over_copper's_in_the_same_functional": {"r²SCAN": 3.67, "PBEsol": 4.03, "RPBE": 3.96, "r²SCAN with spin–orbit coupling": 3.72, "LAK": 3.32, "TASK": 3.89, "HSE06": 4.96}}, "sheets_in_r²SCAN_at_0_K_with_at_least_1_percent_of_the_area": [{"copies": 1, "form": "open", "percent_of_the_area": 58.0, "mean_speed_1e5_m_s": 1.15}, {"copies": 1, "form": "closed, around electrons", "percent_of_the_area": 22.0, "mean_speed_1e5_m_s": 2.7}, {"copies": 1, "form": "closed, around electrons", "percent_of_the_area": 20.0, "mean_speed_1e5_m_s": 2.7}], "percent_of_the_projected_states_within_0.1_eV_of_the_Fermi_level_in_r²SCAN": {"Si p": 3, "Ni p": 1, "Ni d": 96}, "notes_on_the_results": {"doubts": ["In HSE06 the program warned of a possible lower state, with a gap or unpaired spins, though true metals can get that warning too. A search of the primitive cell found one 44 meV an atom lower, with moments of up to 0.67 µB. All other HSE06 values here are of the higher state. In HSE06 the lower one's mean ρλ is 12.1e-16 Ω m², or 0.372 times the higher one's. Hybrids tend to overstate metals' magnetism, and no finer mesh was tried, so the real crystal may have no such state."]}, "run_times": ["r²SCAN relaxation of the crystal, with a search for lower electronic states, in the DFT code (4 atoms): 33 s on 16 vCPUs (AMD EPYC).", "PBEsol relaxation of the crystal, with a search for lower electronic states, in the DFT code (4 atoms): 21 s on 32 vCPUs (AMD EPYC).", "RPBE relaxation of the crystal, with a search for lower electronic states, in the DFT code (4 atoms): 29 s on 32 vCPUs (Intel Xeon).", "r²SCAN Fermi surface, in the DFT code (4 atoms): 10 s on 16 vCPUs (Intel Xeon).", "PBEsol Fermi surface, in the DFT code (4 atoms): 7 s on 16 vCPUs (AMD EPYC).", "RPBE Fermi surface, in the DFT code (4 atoms): 10 s on 16 vCPUs (AMD EPYC).", "r²SCAN with spin–orbit coupling Fermi surface, in the DFT code (4 atoms): 18 s on 16 vCPUs (AMD EPYC).", "LAK Fermi surface, in the DFT code (4 atoms): 12 s on 16 vCPUs (AMD EPYC).", "TASK Fermi surface, in the DFT code (4 atoms): 8 s on 16 vCPUs (AMD EPYC).", "HSE06 Fermi surface, in the DFT code (4 atoms): 14 s on 16 vCPUs (AMD EPYC).", "HSE06 Fermi surface after a search for lower electronic states, in the DFT code (4 atoms): 225 s on 16 vCPUs (AMD EPYC)."]}